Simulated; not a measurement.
{"property": "migration barrier, by several methods", "host": "GaP", "host_structure": "zinc-blende", "defect": "interstitial C", "charge": 2, "unpaired_electrons": 0, "definition": "The highest point of the lowest path that was found on which the guest can travel without end in at least one direction, counted from the defect's lowest form (a form is a relaxed local minimum), at a fixed charge and spin. As for diffusion in equilibrium, the path needn't pass through that form, though a guest that starts there has to get out of it first. The guest may take a host atom's site while that atom stays beside it (within 3.3 Å for the lowest form, unless the path has a lower one, and about 4.7 Å on the way, or 0.3 Å more in the larger cell). It leaves out the energy to form the defect, and any trapping at others. That path is r²SCAN's, for travel in all three dimensions. A rough first look in r²SCAN tried the charges +4, +2, 0 and −2. This one was taken as the lowest of those over part of the gap. It needn't be the stable one at a given Fermi level.", "in_every_method": "The structures are r²SCAN's, in fixed supercells on the host's r²SCAN lattice, and the other methods' values are at those. A method shares the doubts of those that it builds on. There is no zero-point, thermal or spin–orbit term, and the two functionals have no added dispersion term. The values are for supercells with no spin polarisation, and a state with opposite moments on two parts of the defect can be lower. A charged cell has a uniform background, and no correction, which would nearly cancel in a barrier.", "check_against_measurements": "The measured barriers were of guests and vacancies, mostly in silicon, all under 2.1 eV, and none of a halogen. RPA+ and CCSD(T) came no nearer than r²SCAN. The search can miss a lower form or path, which no later method would mend, and a measured barrier can include trapping or be along a harder direction.", "methods": [{"method": "r²SCAN", "program": "dft", "how": "Plane-wave PAW DFT, on the host's r²SCAN lattice, with the supercell fixed and all atoms free. Forms were relaxed from many starts and joined by climbing-image elastic bands, in r²SCAN at 420 eV, in 64 sites with 2×2×2 k-points. The search then went on from its low forms and hops in 216 sites with one mean-value k-point. In all it took 151 relaxations and 116 bands in r²SCAN. r²SCAN's barrier is from single points on the deciding structures, at 520 eV with 2×2×2 k-points. Those runs were made earlier, and aren't among the times below.", "known_error": "It missed 20 measured barriers in covalent semiconductors by 0.11 eV on average (at worst 0.75 too low).", "barrier_eV": 1.21}, {"method": "HSE06", "program": "dft", "how": "r²SCAN's value, plus the change from r²SCAN to HSE06 in self-consistent single points, in 64 sites at 520 eV with 2×2×2 k-points.", "known_error": "It missed 20 measured barriers in covalent semiconductors by 0.14 eV on average (at worst 0.76 too low).", "barrier_eV": 1.32}, {"method": "RPA+ on r²SCAN's orbitals", "program": "dft", "how": "r²SCAN's value, plus the change from r²SCAN to exact exchange with random-phase correlation and a local short-range correction, evaluated once on r²SCAN's orbitals. That is for the whole cell of 64 sites at 500 eV, without the cores' correlation, at the one k-point (½, ½, 0).", "known_error": "It missed 19 measured barriers in covalent semiconductors by 0.11 eV on average (at worst 0.78 too low). Another k-point moved its change by up to 0.24 eV in a test with a small gap, and by 0.03 or less in four others.", "doubts": ["Some of these results are doubtful; see the notes after them."], "barrier_eV": 1.13, "each_run_with_its_scf": ["16.7 minutes on 32 vCPUs, with 18 GiB", "16.2 minutes on 32 vCPUs, with 18 GiB"], "notes_on_the_results": {"doubts": ["r²SCAN's gap at that k-point is only 0.47 eV in one structure, and the RPA is unsure at small gaps."]}}, {"method": "RPA+ on HSE06's orbitals", "program": "dft", "how": "HSE06's value, plus the change from HSE06 to exact exchange with random-phase correlation and a local short-range correction, evaluated once on HSE06's orbitals. That is for the whole cell of 64 sites at 500 eV, without the cores' correlation, at the one k-point (½, ½, 0).", "known_error": "It missed 20 measured barriers in covalent semiconductors by 0.11 eV on average (at worst 0.77 too low). Other k-points moved its change by up to 0.05 eV in five hops in Si and Ge.", "barrier_eV": 1.14, "each_run_with_its_scf": ["20.4 minutes on 32 vCPUs, with 23 GiB", "19.6 minutes on 32 vCPUs, with 23 GiB"]}, {"method": "CCSD(T) embedded in RPA+", "program": "dft", "how": "The value in RPA+ on HSE06's orbitals, plus the change when coupled cluster with singles, doubles and perturbative triples replaces it for 58 electrons on and around 1 C, 2 P and 4 Ga, in the same cell and at the same k-point. It keeps about 8 to 11 virtual natural orbitals for each occupied one, with an MP2 correction for more. The rest of the crystal stays in RPA+.", "known_error": "It missed 20 measured barriers in covalent semiconductors by 0.11 eV on average (at worst 0.73 too low). A larger region or more virtual orbitals moved it by up to 0.03 eV in five simple closed-shell hops.", "doubts": ["Some of these results are doubtful; see the notes after them."], "barrier_eV": 1.18, "each_run_with_its_scf_and_rpa": ["49.2 minutes on 32 vCPUs, with 40 GiB", "54.1 minutes on 32 vCPUs, with 40 GiB"], "notes_on_the_results": {"doubts": ["The region's orbitals weren't clearly set apart from the rest in both structures, so the two regions may not be alike."]}}], "warnings_in_those_runs": {"correlation_precision": "With these settings, the correlated method runs partly below double precision."}, "structures": {"about": "r²SCAN's places in the smaller cell, in Å, of the atoms near the change, at the minimum and then at the saddle, where like atoms are paired by nearness. The saddle needn't lie beside the minimum, so the arrows needn't show a single hop, and an atom's periodic image may be nearer to the guest than the place that is shown. A star marks CCSD(T)'s region.", "unit_cell_ang": [[5.451, 0.0, 0.0], [0.0, 5.451, 0.0], [0.0, 0.0, 5.451]], "supercell_ang": [[0.0, 0.0, 10.902], [10.902, 0.0, 0.0], [0.0, 10.902, 0.0]], "atoms": ["C* 0.00 0.00 0.00 → 0.50 -0.50 -0.17", "P* 1.17 -1.18 0.55 → 1.49 -1.49 0.70", "P* -1.18 1.18 0.54 → -1.19 1.18 0.36", "Ga* 0.00 0.01 -1.91 → -0.20 0.20 -1.75", "Ga* -0.10 -2.78 1.83 → -0.16 -2.87 1.90", "Ga* 2.78 0.10 1.82 → 2.87 0.16 1.90", "Ga* 2.60 -2.60 -1.04 → 2.77 -2.77 -1.06"]}, "run_times": ["r²SCAN single point, in the DFT code, 2 runs (65 atoms): 19 s each on 16 vCPUs (AMD EPYC).", "HSE06 single point, in the DFT code, 2 runs (65 atoms): 121 to 198 s each on 16 vCPUs (AMD EPYC, Intel Xeon).", "RPA+ single point on r²SCAN's orbitals, in the DFT code, 2 runs (65 atoms): 976 to 1,005 s each on 32 vCPUs (AMD EPYC).", "RPA+ single point on HSE06's orbitals, in the DFT code, 2 runs (65 atoms): 1,175 to 1,228 s each on 32 vCPUs (AMD EPYC).", "CCSD(T) within RPA+ single point on HSE06's orbitals, in the DFT code, 2 runs (65 atoms): 2,953 to 3,248 s each on 32 vCPUs (AMD EPYC)."]}